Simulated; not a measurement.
{"reaction": "Pt(CO)3(thf) → Pt(CO)3 + THF", "what": "Loss of thf from tricarbonyl(tetrahydrofuran)platinum as a neutral molecule, in the gas", "ligands": {"CO": "carbonyl", "thf": "tetrahydrofuran"}, "about": "Each species is calculated as one uncharged molecule in vacuum, in its lowest form found, whatever its form in a real solid, liquid or vapour. Molecules are chosen to fill series, and some have never been made.", "series": ["Loss of L from Pt(CO)3L as a neutral molecule, in the gas"], "method": {"program": "The DFT code, in Gaussian basis sets, with all electrons and scalar relativity (X2C).", "structures": "Shapes, conformers and spins were searched with the learned potential OrbMol-v2. The lowest few of each spin were then relaxed in PBE0-D3(BJ), which also gave the harmonic vibrations. That used x2c-TZVPPall on C and H, and the energies' basis on other atoms."}, "no_result": "No intact minimum of Pt(CO)3(thf) was found: in PBE0-D3(BJ) it rearranged as it relaxed, with 1 O–Pt bond broken.", "run_times": ["search over shapes, conformers and spins, with the learned potential OrbMol-v2, 3 runs (7 to 20 atoms): 16 to 145 s each on 4 vCPUs (AMD EPYC).", "PBE0-D3(BJ) relaxations and vibrations, in the DFT code (20 atoms): 543 s on 16 vCPUs (AMD EPYC).", "PBE0-D3(BJ) relaxations and vibrations, in the DFT code, 2 runs (7 to 13 atoms): 22 to 726 s each on 4 vCPUs (AMD EPYC).", "single points in four functionals, with PBE0's charges and bond orders, in the DFT code, 2 runs (7 to 13 atoms): 46 to 111 s each on 4 vCPUs (AMD EPYC)."]}